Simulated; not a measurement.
{"capacitor": "A film of tetragonal (P4mm) BaTiO₃ (001), 17 cation planes thick, ending in TiO₂, at the polar bulk's lattice, between Ir-ended IrAl(001) electrodes", "model": "It's a periodic stack at 0 K, which starts as one domain with abrupt, coherent interfaces, though the search may move their outermost anions. One slab of the electrode joins the film's top to the next image's bottom, which shorts the capacitor. The cell's area is 15.7 Å², each plane has 1 of the film's cations, and the electrodes are strained onto it. All but three planes at each face of the film move sideways as one, so in its middle the octahedra can't tilt, nor the film polarise in its plane. Each electrode is centred on the fourfold axis of a simple perovskite's cell, and the stack is held to whatever symmetry it has.", "method": "Plane-wave PAW DFT in VASP 6.6.1 at 520 eV, with 6 irreducible k-points, Gaussian smearing of 0.15 eV and no spin. For each face the learned potential PET-MAD proposed structures, from the registries that keep a simple perovskite's fourfold axis, at one orientation of the electrode. The whole stack's atoms and its third cell vector were then relaxed in r²SCAN+rVV10, with PET-MAD proposing the steps. Every other method is a single point on that structure. A barrier is the distance from the Fermi level to the film's band edge, extrapolated to its outermost cations along the straight line of the electrostatic potential at its middle's atoms, whose slope is the field. In a polar (001) fluorite that line is fitted with a tail from each face, which falls to 31% a plane, so its field is the one that the middle would have without the faces' distortions. r²SCAN+rVV10's edges are those of a crystal that repeats the film's middle, on a Γ-centred mesh and without spin–orbit coupling. Each other method's edges are those, moved by its difference from r²SCAN+rVV10 in the bulk. r²SCAN+rVV10, PBEsol, LDA and RPBE, whose gaps are too small, are each self-consistent in the whole stack, as is TASK, whose gap is wider. The values with HSE06's edges keep r²SCAN+rVV10's potential and Fermi level in the stack. Here HSE06 is also self-consistent in the whole stack, electrode included, on a coarser mesh of 3 irreducible k-points. Its difference from r²SCAN+rVV10 on that mesh is added to r²SCAN+rVV10's values on the usual one. A hybrid isn't reliable in metals, so neither HSE06 value is a reference for the other.", "known_errors": "These ideal interfaces miss our marks against measured ones, which are rough, oxidised and full of defects. Our 52 barriers with HSE06's edges are a mean of 0.6 eV (28%) off, counting three that we couldn't calculate as wholly wrong, and their changes between electrodes 0.47 eV (94%), with 71% of signs right. In GaN the Fermi level always came out too near the valence band, by up to 1.2 eV. In our own tests, HSE06 in the whole stack differed from its edges alone by a mean of 0.15 eV, and by up to 0.7 (25%). An electrode twice as thick moved two stacks' barriers by up to 0.07 eV (3%), and Quantum ESPRESSO matched VASP's PBEsol barriers to a mean of 0.01 eV (under 1%). Faces of nearly the same energy can have very different barriers, and the search can miss a lower one. Between HfO₂, Hf₀.₅Zr₀.₅O₂ and ZrO₂ on one electrode, beyond the usual shift between those films, 30% of the barriers differed by over 0.25 eV (14% of their mean), and the worst by 2.5 eV, which can reverse the change on switching. So such a difference may come from the face that was found, and not from the film or electrode.", "numerical_checks": "The relaxation took 6 DFT points, and left a largest force of 0.038 eV/Å. A single point with spin ended with no moment over 0.05 µB. A finer k-mesh moves PBEsol's barriers by up to 0.057 eV (3.1% of its gap), and the voltage across the film from -0.445 to -0.451 V (by 1%).", "doubts": ["The electrode is strained by up to 6.2%.", "Some of these results are doubtful; see the notes after them."], "the_film's_bulk": {"lattice": "stress-free", "atoms_in_its_cell": 5, "that_cell's_r²SCAN+rVV10_edges_A": [3.965, 3.965, 4.061], "angles_deg": [90.0, 90.0, 90.0], "gaps_eV": {"r²SCAN+rVV10": 2.23, "PBEsol": 1.83, "LDA": 1.78, "RPBE": 1.91, "TASK": 2.62, "HSE06": 3.33}, "the_polar_phase's_r²SCAN+rVV10_polarisation_across_the_film_uC_per_cm2": 34.4, "its_PBEsol_optical_permittivity": 5.65}, "the_electrodes": {"crystal": "CsCl-type IrAl", "face": "Ir-ended IrAl(001)", "r²SCAN+rVV10_bulk_a_b_c_A": [2.99, 2.99, 2.99], "principal_strains_to_fit_the_film_percent": [-6.2, -6.2], "atomic_planes": 7, "atoms_in_its_first_plane": {"Ir": 2}}, "outcome_polarised_upwards": "It stays polar, with 80% of the bulk's polarisation across its middle.", "upward_field_in_the_film_MV_per_cm": {"HSE06 in the whole stack": -2.8}, "barriers_on_the_coarser_mesh_eV": {"r²SCAN+rVV10": {"for_electrons": [0.38, -0.46]}, "HSE06": {"for_electrons": [0.81, -0.38]}}, "notes_on_the_results": {"doubts": ["In this stack, in r²SCAN+rVV10 a band edge at a face is past the Fermi level, so carriers have spilled into the film and fill its middle. "]}, "run_times": ["r²SCAN+rVV10 relaxation of the film's bulk crystal in VASP (5 atoms): 494 s on 32 vCPUs (AMD EPYC).", "r²SCAN+rVV10, PBEsol, LDA, RPBE, TASK band edges of the film's bulk crystal in VASP (5 atoms): 51 s on 32 vCPUs (AMD EPYC).", "HSE06 band edges of the film's bulk crystal in VASP (5 atoms): 881 s on 32 vCPUs (AMD EPYC).", "r²SCAN+rVV10 Berry phases and PBEsol optical permittivity of the film's bulk crystal in VASP (5 atoms): 1,003 s on 32 vCPUs (AMD EPYC).", "r²SCAN+rVV10 relaxation of an electrode's bulk crystal in VASP (2 atoms): 121 s on 16 vCPUs (AMD EPYC).", "search for an interface's structure with the learned potential PET-MAD, 2 runs (32 atoms): 23 to 25 s each on 8 vCPUs (AMD EPYC).", "first relaxation of a capacitor with the learned potential PET-MAD (57 atoms): 11 s on 8 vCPUs (AMD EPYC).", "r²SCAN+rVV10 relaxation of a capacitor in VASP, with steps from PET-MAD (57 atoms): 1,266 s on 32 vCPUs (Intel Xeon).", "r²SCAN+rVV10 single point of a capacitor in VASP, with Bader charges by critic2 (57 atoms): 336 s on 32 vCPUs (AMD EPYC).", "PBEsol, LDA, RPBE single points of a capacitor in VASP (57 atoms): 358 s on 32 vCPUs (Intel Xeon).", "PBEsol single point of a capacitor in VASP (57 atoms): 200 s on 32 vCPUs (Intel Xeon).", "r²SCAN+rVV10 single point of a capacitor with spin in VASP (57 atoms): 577 s on 32 vCPUs (AMD EPYC).", "TASK single point of a capacitor in VASP (57 atoms): 223 s on 32 vCPUs (AMD EPYC).", "r²SCAN+rVV10 band edges and Berry phase of a crystal that repeats the film's middle in VASP (5 atoms): 79 s on 32 vCPUs (Intel Xeon).", "r²SCAN+rVV10, HSE06 single points of a capacitor in VASP (57 atoms): 32,032 s on 32 vCPUs (AMD EPYC)."]}